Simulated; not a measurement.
{"series": "Ordered monolayers: R = phenyl; bare hexagonal La₂O₃(0001); 2.99 molecules per nm²", "what_changes": "the head", "about": "These values are gathered from the members' own records, and the series may have further members that aren't given here. A pair of members is compared in the methods that have both. The methods disagree on it if two put it in opposite orders, each by more than any stated margin, and it's otherwise too close to tell if one is within that margin. Signs are counted likewise. A percentage is null where the mean size is within the margin. Agreement between methods doesn't show that they're right.", "quantities": [{"quantity": "the energy of the equation, per molecule, in eV", "methods_and_checks": ["Plane-wave PAW DFT in VASP 6.6.1, at 0 K with no vibrations. rev-vdW-DF2 relaxed the structures, and r²SCAN+rVV10, optB88-vdW and BEEF-vdW are single points on those. These calculations missed our marks against measured monolayers, as their changes of work function are off by 69 to 87%, mostly too negative, and their energies are unchecked. A second, harder search of 55 random layers found a packing over 0.1 eV lower for 3 of them, by up to 0.3 eV (16%). It moved their changes of work function, which depend strongly on the packing, by about 0.14 eV (12%) on average, and by up to 1.6 eV."], "members": [{"member": "R–COOH → RCOO* + H*", "note": "One of the face's O has moved by 1.1 Å under the layer, and the values include that change of the face.", "rev-vdW-DF2": -2.18, "r²SCAN+rVV10": -2.46, "optB88-vdW": -2.43, "BEEF-vdW": -1.9}, {"member": "R–NH₂ → RNH₂*", "rev-vdW-DF2": -1.0, "r²SCAN+rVV10": -1.1, "optB88-vdW": -1.2, "BEEF-vdW": -0.76}, {"member": "R–OH → RO* + H*", "note": "One of the face's O has moved by 1.0 Å under the layer, and the values include that change of the face.", "rev-vdW-DF2": -1.67, "r²SCAN+rVV10": -1.89, "optB88-vdW": -1.85, "BEEF-vdW": -1.39}, {"member": "R–PO(OH)₂ → RPO₃H* + H*", "note": "Protons moved as it relaxed. In each cell the molecules have given 4 to the face, where by the equation they give 2. The values are of the relaxed structure. One of the face's La has moved by 1.3 Å under the layer, and the values include that change of the face.", "rev-vdW-DF2": -3.85, "r²SCAN+rVV10": -4.28, "optB88-vdW": -4.09, "BEEF-vdW": -3.3}, {"member": "R–SH → RS* + H*", "note": "One of the face's O has moved by 1.1 Å under the layer, and the values include that change of the face.", "rev-vdW-DF2": -1.53, "r²SCAN+rVV10": -1.81, "optB88-vdW": -1.68, "BEEF-vdW": -1.08}, {"member": "R–SO₃H → RSO₃* + H*", "note": "optB88-vdW gave no energy, since one of its runs didn't converge or stopped. One of the face's O has moved by 1.0 Å under the layer, and the values include that change of the face.", "rev-vdW-DF2": -2.76, "r²SCAN+rVV10": -3.1, "BEEF-vdW": -2.48}], "agreement": {"margin": 0.1, "all methods": {"on_each_member's_sign": {"agree": 6, "disagree": 0}, "on_each_pair's_order": {"agree": 14, "disagree": 0, "too_close_to_tell": 1}}, "r²SCAN+rVV10 against rev-vdW-DF2": {"on_each_member's_sign": {"agree": 6, "disagree": 0}, "on_each_pair's_order": {"agree": 14, "disagree": 0, "too_close_to_tell": 1}, "mean_difference": -0.275, "mean_absolute_difference_as_percent_of_the_mean_size": 12.7, "mean_absolute_difference_in_changes_between_members_as_percent_of_their_mean_size": 10.9}, "BEEF-vdW against rev-vdW-DF2": {"on_each_member's_sign": {"agree": 6, "disagree": 0}, "on_each_pair's_order": {"agree": 15, "disagree": 0}, "mean_difference": 0.347, "mean_absolute_difference_as_percent_of_the_mean_size": 16.0, "mean_absolute_difference_in_changes_between_members_as_percent_of_their_mean_size": 11.2}, "optB88-vdW against rev-vdW-DF2": {"on_each_member's_sign": {"agree": 5, "disagree": 0}, "on_each_pair's_order": {"agree": 10, "disagree": 0}, "mean_difference": -0.204, "mean_absolute_difference_as_percent_of_the_mean_size": 10.0, "mean_absolute_difference_in_changes_between_members_as_percent_of_their_mean_size": 4.1}}}, {"quantity": "the change of work function, in eV", "methods_and_checks": ["Plane-wave PAW DFT in VASP 6.6.1, at 0 K with no vibrations. rev-vdW-DF2 relaxed the structures, and r²SCAN+rVV10, optB88-vdW and BEEF-vdW are single points on those. These calculations missed our marks against measured monolayers, as their changes of work function are off by 69 to 87%, mostly too negative, and their energies are unchecked. A second, harder search of 55 random layers found a packing over 0.1 eV lower for 3 of them, by up to 0.3 eV (16%). It moved their changes of work function, which depend strongly on the packing, by about 0.14 eV (12%) on average, and by up to 1.6 eV."], "members": [{"member": "R–COOH → RCOO* + H*", "note": "One of the face's O has moved by 1.1 Å under the layer, and the values include that change of the face.", "rev-vdW-DF2": -0.98, "r²SCAN+rVV10": -0.95, "optB88-vdW": -0.98, "BEEF-vdW": -0.89}, {"member": "R–NH₂ → RNH₂*", "rev-vdW-DF2": -0.49, "r²SCAN+rVV10": -0.46, "optB88-vdW": -0.49, "BEEF-vdW": -0.48}, {"member": "R–OH → RO* + H*", "note": "One of the face's O has moved by 1.0 Å under the layer, and the values include that change of the face.", "rev-vdW-DF2": -0.54, "r²SCAN+rVV10": -0.47, "optB88-vdW": -0.53, "BEEF-vdW": -0.42}, {"member": "R–PO(OH)₂ → RPO₃H* + H*", "note": "Protons moved as it relaxed. In each cell the molecules have given 4 to the face, where by the equation they give 2. The values are of the relaxed structure. One of the face's La has moved by 1.3 Å under the layer, and the values include that change of the face.", "rev-vdW-DF2": -0.64, "r²SCAN+rVV10": -0.55, "optB88-vdW": -0.63, "BEEF-vdW": -0.5}, {"member": "R–SH → RS* + H*", "note": "One of the face's O has moved by 1.1 Å under the layer, and the values include that change of the face.", "rev-vdW-DF2": 0.22, "r²SCAN+rVV10": 0.29, "optB88-vdW": 0.24, "BEEF-vdW": 0.33}, {"member": "R–SO₃H → RSO₃* + H*", "note": "optB88-vdW gave no energy, since one of its runs didn't converge or stopped. One of the face's O has moved by 1.0 Å under the layer, and the values include that change of the face.", "rev-vdW-DF2": -1.69, "r²SCAN+rVV10": -1.66, "BEEF-vdW": -1.58}], "agreement": {"margin": 0.3, "all methods": {"on_each_member's_sign": {"agree": 5, "disagree": 0, "too_close_to_tell": 1}, "on_each_pair's_order": {"agree": 12, "disagree": 0, "too_close_to_tell": 3}}, "r²SCAN+rVV10 against rev-vdW-DF2": {"on_each_member's_sign": {"agree": 5, "disagree": 0, "too_close_to_tell": 1}, "on_each_pair's_order": {"agree": 12, "disagree": 0, "too_close_to_tell": 3}, "mean_difference": 0.0533, "mean_absolute_difference_as_percent_of_the_mean_size": 7.0, "mean_absolute_difference_in_changes_between_members_as_percent_of_their_mean_size": 4.1}, "BEEF-vdW against rev-vdW-DF2": {"on_each_member's_sign": {"agree": 5, "disagree": 0, "too_close_to_tell": 1}, "on_each_pair's_order": {"agree": 12, "disagree": 0, "too_close_to_tell": 3}, "mean_difference": 0.0967, "mean_absolute_difference_as_percent_of_the_mean_size": 12.7, "mean_absolute_difference_in_changes_between_members_as_percent_of_their_mean_size": 6.7}, "optB88-vdW against rev-vdW-DF2": {"on_each_member's_sign": {"agree": 4, "disagree": 0, "too_close_to_tell": 1}, "on_each_pair's_order": {"agree": 7, "disagree": 0, "too_close_to_tell": 3}, "mean_difference": 0.008, "mean_absolute_difference_as_percent_of_the_mean_size": 1.4, "mean_absolute_difference_in_changes_between_members_as_percent_of_their_mean_size": 2.0}}}]}